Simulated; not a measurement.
{"series": "Local modes of N_S–v_S in bulk 2H-MoS₂, by charge", "what_changes": "the charge", "about": "These values are gathered from the members' own records, and the series may have further members that aren't given here. A pair of members is compared in the methods that have both. The methods disagree on it if two put it in opposite orders, each by more than any stated margin, and it's otherwise too close to tell if one is within that margin. Signs are counted likewise. A percentage is null where the mean size is within the margin. Agreement between methods doesn't show that they're right.", "quantities": [{"quantity": "the harmonic wavenumber of the highest local vibrational mode of the defect's light atoms and their neighbours, in cm⁻¹", "methods_and_checks": ["Plane-wave PAW DFT in VASP, by finite displacements, in cells of 64 to 224 sites. Each method relaxes the defect itself, on one fixed lattice. A mode counts as local only outside the host's phonon bands, so a defect with none may still vibrate faster than one whose mode lies in a gap between them. Another method's value is for the mode that is highest in r²SCAN, though it may not be that method's own highest. It's r²SCAN's value times their ratio, which may be from a smaller cell or fewer k-points. A small v is a vacancy. For modes of heavier atoms, r²SCAN passed a check against 45 measured lines in semiconductors, with none in an oxide. It found no mode for one. Its harmonic values of the rest were 2.0% off on average and 9% at worst, and its changes between defects in one host were 8% off, with the right sign in 269 of the 270 that were over 3%. HSE06 was about 2% off, and PBEsol and RPBE 3 to 4% too low."], "members": [{"member": "-1", "note": "In r²SCAN it lies 38% above the host's phonon bands. The light atom with the largest share is N (93%), which is nearest to Mo at 1.94 Å and Mo at 1.94 Å.", "r²SCAN": 657.0, "HSE06": 649.0, "PBEsol": 658.0, "RPBE": 648.0}, {"member": "0", "note": "In r²SCAN it lies 45% above the host's phonon bands. The light atom with the largest share is N (93%), which is nearest to Mo at 1.93 Å and Mo at 1.93 Å.", "r²SCAN": 691.0, "HSE06": 703.0, "PBEsol": 681.0, "RPBE": 672.0}, {"member": "+1", "note": "In r²SCAN it lies 48% above the host's phonon bands. The light atom with the largest share is N (92%), which is nearest to Mo at 1.93 Å and Mo at 1.93 Å. Its form may be metastable in r²SCAN.", "r²SCAN": 705.0, "HSE06": 716.0, "PBEsol": 692.0, "RPBE": 684.0}], "agreement": {"margin": 10.0, "all methods": {"on_each_member's_sign": {"agree": 3, "disagree": 0}, "on_each_pair's_order": {"agree": 3, "disagree": 0}}, "HSE06 against r²SCAN": {"on_each_member's_sign": {"agree": 3, "disagree": 0}, "on_each_pair's_order": {"agree": 3, "disagree": 0}, "mean_difference": 5.0, "mean_absolute_difference_as_percent_of_the_mean_size": 1.5, "mean_absolute_difference_in_changes_between_members_as_percent_of_their_mean_size": 41.7}, "PBEsol against r²SCAN": {"on_each_member's_sign": {"agree": 3, "disagree": 0}, "on_each_pair's_order": {"agree": 3, "disagree": 0}, "mean_difference": -7.33, "mean_absolute_difference_as_percent_of_the_mean_size": 1.2, "mean_absolute_difference_in_changes_between_members_as_percent_of_their_mean_size": 29.2}, "RPBE against r²SCAN": {"on_each_member's_sign": {"agree": 3, "disagree": 0}, "on_each_pair's_order": {"agree": 3, "disagree": 0}, "mean_difference": -16.3, "mean_absolute_difference_as_percent_of_the_mean_size": 2.4, "mean_absolute_difference_in_changes_between_members_as_percent_of_their_mean_size": 25.0}}}]}